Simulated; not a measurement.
{"formula": "Rb3CdSn4", "space_group": "Pmmn", "property": "Bader charges", "method": {"name": "r²SCAN, with Bader's analysis of the density", "program": "our DFT code", "known_error": "In our tests on over 100 crystals, our DFT code's and VASP's mean charges of an element differed by 0.01 e in the median, and by about 0.3 e at most, in perchlorates, where our DFT code's match a calculation with all the electrons."}, "notes": ["A Bader charge is not an oxidation state: in a salt it's usually smaller, and in an alloy it also counts how the atoms share the space.", "Our own script averages the atoms' charges, and gives any maximum of the density on a bond between two like atoms of a non-metal or metalloid to those atoms.", "Electrons between the atoms, as in an electride, count as an atom's unless the density has a maximum there.", "The values leave out spin–orbit coupling."], "structure": {"origin_choice": 2, "cell": {"a": 7.25, "b": 13.621, "c": 6.59}, "sites": [["Rb", "2a", 0.25, 0.25, 0.0564], ["Rb", "4e", 0.25, 0.0086, 0.6783], ["Cd", "2b", 0.25, 0.75, 0.7985], ["Sn", "4e", 0.25, 0.6373, 0.1837], ["Sn", "4f", 0.5006, 0.25, 0.5487]], "relaxed_in": "r²SCAN", "starting_structure": "a guess, made by putting other elements into another crystal's structure, and relaxing or resizing it with learned potentials"}, "values": {"mean_charges_e": {"Rb": 0.75, "Cd": -0.18, "Sn": -0.51}, "mean_basin_volumes_Å3": {"Rb": 33.5, "Cd": 31.9, "Sn": 47.8}}, "ground_state": {"method": "r²SCAN", "program": "our DFT code", "energy_above_hull_meV_per_atom": 19, "magnetic_order": "none"}, "run_times": {"this_property": ["Our DFT code, r²SCAN single point with Bader charges (16 atoms, 144 k-points): 39 s on 16 vCPUs (Intel Xeon)."]}}